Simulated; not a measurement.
{"material": "Cmcm CaPtO₃(010) on P6₃/mmc MoTe₂(0001)", "family": "junctions of semiconductors and insulators", "design": {"substrate": "MoTe2", "film": "CaPtO3", "fit": 1}, "method": "One abrupt interface between two stoichiometric slabs in vacuum, at 0 K, with the film strained to the substrate. Indices are on the axes of each space group's standard setting. Each crystal was relaxed beforehand in r²SCAN+rVV10 in VASP. The learned potential PET-MAD ranked its faces and endings, and with D3 chose the arrangement, and but for magnetic metals and some other magnets set the film's thinning and inner displacements and each slab's far face, which DFT holds as they are. r²SCAN+rVV10 in our DFT code (PAW, 480 eV, dipole correction) relaxed up to 6 Å on each side of the interface, and the same atoms of each slab alone, for up to three pairs of endings. The values are those of the pair with the highest work of separation less the cost of its two cuts, which is the potential's less what the bare slabs gain in DFT. Band edges are those of the unstrained bulk crystals in HSE06, plus any spin–orbit shift from r²SCAN in VASP, lined up by the atoms' potentials in each slab's middle, and followed to the interface along any field there.", "check_against_measurements": {"summary": "The valence offsets were compared with published measurements on 103 pairs, whatever face was measured, and the conduction offsets on 40, many of them derived from measured gaps. They were 0.91 and 0.93 eV off (root mean square). Half of the valence offsets were within 0.38 eV, but 19 missed by over 1 eV, and the worst by 3.9 eV. Sorted afterwards, those with a face that is said to be made neutral by a partly filled plane, or with a warning of a field, did no better than predicting no change, and those with a gap of over 6 eV were about 1.2 eV off. The work and the dipole are unchecked. About a fifth of the library was added after this comparison: most of its magnets, ordered alloys and semimetals, every crystal of over 24 atoms, and those with Pr, Nd or a noble gas.", "properties": {"valence offset": {"bar": "missed, with a mean error in a change of 0.92 eV, against a bar of 0.35 and 1.76 for predicting no change", "least_change_taken_as_resolved": "0.95 eV"}, "conduction offset": {"bar": "missed, with a mean error in a change of 0.70 eV, against a bar of 0.35 and 1.42 for predicting no change", "least_change_taken_as_resolved": "0.95 eV"}}}, "known_limit": "Our DFT code often warns that a k-mesh, which is shifted off Γ, lacks the crystal's symmetry. For 107 bulk crystals with that warning, the HSE06 gaps were within 0.1 eV of VASP's. Its effect on the slabs is untested.", "warnings": ["Nothing tests how far the two crystals would react in time, or whether this interface could be grown. Other faces, endings or oxygen contents can give very different values."], "caution": "Some of these results are doubtful; see the notes after them.", "substrate": {"formula": "MoTe2", "space_group": "P6_3/mmc", "lattice_lengths_A": [3.546, 3.546, 14.239], "face": "(0001)", "cells_in_the_ending": 1, "outer_planes_before_relaxing": "Te, Mo at 1.8 Å", "on_the_relaxed_bare_face": "each element's outermost atom lies at a depth of 0.0 Å for Te and 1.8 Å for Mo", "hse06_gap_eV": 1.21, "r2scan_rvv10_gap_without_spin_orbit_coupling_eV": 0.9, "spin_orbit_coupling_included": true, "bare_ionisation_energy_eV": 5.14, "bare_electron_affinity_eV": 3.93}, "film": {"formula": "CaPtO3", "space_group": "Cmcm", "lattice_lengths_A": [3.142, 9.849, 7.357], "face": "(010)", "cells_in_the_ending": 1, "outer_planes_before_relaxing": "Ca, O₂ at 1.2 Å, O at 1.7 Å, Pt₂ at 2.5 Å (the cut goes through a plane of Ca₂, and leaves it partly filled, with Ca)", "on_the_relaxed_bare_face": "each element's outermost atom lies at a depth of 0.0 Å for Ca, 0.9 Å for O and 2.2 Å for Pt", "note": "The lattice lengths are the unstrained crystal's, and the bare levels the strained film's.", "hse06_gap_eV": 3.11, "r2scan_rvv10_gap_without_spin_orbit_coupling_eV": 1.64, "spin_orbit_coupling_included": true, "bare_ionisation_energy_eV": 3.06, "bare_electron_affinity_eV": -0.05}, "fit": "2 cells of CaPtO₃(010) on 4 of MoTe₂(0001), with [100] along [1-100], in 43.6 Å² and 148 atoms; the film is strained by −2.3% and −3.6% in the plane and +3.0% along its normal", "values": {"valence_offset_eV": -0.22, "conduction_offset_eV": 1.68, "work_of_separation_J_per_m2": 0.71, "shortest_distance_across_A": 3.27, "interface_dipole_eV": -2.3, "alignment": "straddling (type I), with the lower conduction edge in MoTe₂ and the higher valence edge in MoTe₂"}, "standard_errors": {}, "definitions": {"valence_offset_eV": "The film's valence edge less the substrate's.", "conduction_offset_eV": "The film's conduction edge less the substrate's.", "work_of_separation_J_per_m2": "The energy to part the interface into two relaxed slabs, with the film still strained.", "shortest_distance_across_A": "The shortest distance between an atom of the substrate and one of the film.", "interface_dipole_eV": "How far joining raises the film's levels against the substrate's, from where a common vacuum level puts them."}, "search": ["the learned potential PET-MAD, with D3's dispersion, relaxed 30 placings of 3 pairs of endings, and has a work of separation of 0.94 J/m² for this one", "MoTe₂ ends, before relaxing and in one cell of its face, in Te, Mo at 1.8 Å", "CaPtO₃ ends, before relaxing and in one cell of its face, in Ca, O₂ at 1.2 Å, O at 1.7 Å, Pt₂ at 2.5 Å (the cut goes through a plane of Ca₂, and leaves it partly filled, with Ca)"], "other_endings": ["in the same DFT with CaPtO₃ ending in Ca, O₂ at 1.2 Å, O at 1.6 Å, Pt₂ at 2.5 Å (the cut goes through a plane of Ca₂, and leaves it partly filled, with Ca), which ranks 0.06 J/m² behind: valence offset −0.67 eV, conduction offset +1.23 eV, dipole −1.81 eV and work of separation 0.75 J/m², with a bare ionisation energy of 3.99 eV for CaPtO₃ and Ca–Te nearest across (its joined cell's furthest atom, of Ca, moved 0.38 Å; less sure, for a field in a slab, next to no gap in the joined cell and states deep in a bare slab's gap)", "in the same DFT with CaPtO₃ ending in O, Pt at 1.3 Å, O at 2.1 Å, O at 2.5 Å (the cut goes through a plane of O₂, and leaves it partly filled, with O), which ranks 0.35 J/m² behind: valence offset −2.29 eV, conduction offset −0.39 eV, dipole +1.52 eV and work of separation 0.30 J/m², with a bare ionisation energy of 8.96 eV for CaPtO₃ and O–Te nearest across (its joined cell's furthest atom, of O, moved 0.25 Å; less sure, for charge in r²SCAN's own bands and states deep in a bare slab's gap)"], "bonding": "shortest distance across 3.27 Å (Ca–Te, the film's atom first); contacts within 1.17 times their covalent radii and 0.7 Å of both atoms' shortest: Ca–Te 9.2 per nm² at 3.27–3.32 Å", "structure": {"cell_A": [[0.0, 6.142, 0.0], [-7.092, 0.0, 0.0], [0.0, 0.0, 67.2]], "symbols": "Te Mo Te Te Mo Te Te Mo Te Te Mo Te Te Mo Te Te Mo Te Te Mo Te Te Mo Te Te Mo Te Te Mo Te Te Mo Te Te Mo Te Te Mo Te Te Mo Te Te Mo Te Te Mo Te Ca O O O Pt Pt O O O Ca Ca O O O Pt Pt O O O Ca Ca O O O Pt Pt O O O Ca Ca O O O Pt Pt O O O Ca Ca O O O Pt Pt O O O Ca Ca O O O Pt Pt O O O Ca Ca O O O Pt Pt O O O Ca Ca O O O Pt Pt O O O Ca Ca O O O Pt Pt O O O Ca Ca O O O Pt Pt O O O Ca", "substrate_atoms": 48, "positions_from_the_learned_potential_A": [[-1.78, 1.02, 7.46], [-3.55, 2.05, 9.25], [-1.78, 1.02, 11.04], [-3.55, 2.05, 14.52], [-1.77, 1.02, 16.32], [-3.55, 2.05, 18.11], [-1.77, 1.02, 21.64], [-3.55, 2.05, 23.44], [-1.77, 1.02, 25.23], [-3.56, 2.04, 28.72], [-1.81, 1.04, 30.52], [-3.56, 2.03, 32.36], [-3.55, 4.09, 7.46], [-5.33, 5.12, 9.25], [-3.55, 4.09, 11.04], [-5.32, 5.12, 14.52], [-3.55, 4.09, 16.32], [-5.32, 5.12, 18.11], [-3.55, 4.09, 21.64], [-5.32, 5.12, 23.44], [-3.55, 4.09, 25.23], [-5.33, 5.11, 28.72], [-3.61, 4.06, 30.53], [-5.33, 5.1, 32.36], [-5.32, 1.02, 7.46], [-0.01, 2.05, 9.25], [-5.32, 1.02, 11.04], [0.0, 2.05, 14.52], [-5.32, 1.02, 16.32], [0.0, 2.05, 18.11], [-5.32, 1.02, 21.64], [0.0, 2.05, 23.44], [-5.32, 1.02, 25.23], [-7.08, 2.03, 28.74], [-5.28, 0.98, 30.54], [-7.07, 2.03, 32.25], [-0.0, 4.09, 7.46], [-1.78, 5.12, 9.25], [-0.01, 4.09, 11.04], [-1.77, 5.12, 14.52], [0.0, 4.09, 16.32], [-1.77, 5.12, 18.11], [0.0, 4.09, 21.64], [-1.77, 5.12, 23.44], [0.0, 4.09, 25.23], [-1.8, 5.1, 28.74], [-7.08, 4.11, 30.52], [-1.82, 5.1, 32.25], [-4.46, 3.68, 59.74], [-6.54, 3.68, 58.8], [-2.38, 3.69, 58.8], [-4.46, 2.15, 58.33], [-2.65, 2.15, 57.51], [-6.27, 2.15, 57.51], [-0.91, 2.15, 56.63], [-5.92, 3.68, 56.2], [-3.0, 3.69, 56.2], [-4.46, 5.22, 55.0], [-0.92, 3.68, 54.95], [-6.58, 2.14, 53.72], [-2.34, 2.15, 53.73], [-4.46, 3.69, 53.32], [-2.69, 3.68, 52.43], [-6.23, 3.68, 52.43], [-0.91, 3.68, 51.54], [-5.89, 2.15, 51.14], [-3.03, 2.14, 51.14], [-4.46, 3.69, 49.92], [-0.92, 2.15, 49.87], [-6.58, 3.68, 48.65], [-2.34, 3.69, 48.65], [-4.46, 2.15, 48.25], [-2.69, 2.15, 47.36], [-6.23, 2.15, 47.36], [-0.91, 2.15, 46.47], [-5.89, 3.69, 46.07], [-3.03, 3.68, 46.06], [-4.46, 5.22, 44.84], [-0.92, 3.68, 44.8], [-6.58, 2.14, 43.58], [-2.34, 2.15, 43.58], [-4.46, 3.69, 43.17], [-2.69, 3.68, 42.29], [-6.23, 3.68, 42.29], [-0.91, 3.68, 41.4], [-5.89, 5.22, 40.99], [-3.03, 5.22, 40.99], [-4.46, 3.68, 39.76], [-0.91, 2.15, 39.7], [-6.55, 3.68, 38.53], [-2.35, 3.68, 38.52], [-4.46, 5.22, 38.08], [-2.72, 2.15, 37.21], [-6.2, 2.14, 37.21], [-0.91, 2.15, 36.39], [-5.87, 3.68, 35.95], [-2.98, 3.68, 35.92], [-0.8, 3.68, 34.93], [-4.46, 0.61, 59.74], [-6.54, 0.61, 58.8], [-2.38, 0.62, 58.8], [-4.46, 5.22, 58.33], [-2.65, 5.22, 57.51], [-6.27, 5.22, 57.51], [-0.91, 5.22, 56.63], [-5.92, 0.61, 56.2], [-3.0, 0.61, 56.2], [-4.46, 2.15, 55.0], [-0.92, 0.61, 54.95], [-6.58, 5.21, 53.72], [-2.34, 5.22, 53.73], [-4.46, 0.62, 53.32], [-2.69, 0.61, 52.43], [-6.23, 0.61, 52.43], [-0.91, 0.61, 51.54], [-5.89, 5.22, 51.14], [-3.03, 5.22, 51.14], [-4.46, 0.62, 49.92], [-0.92, 5.22, 49.87], [-6.58, 0.61, 48.65], [-2.34, 0.62, 48.65], [-4.46, 5.22, 48.25], [-2.69, 5.22, 47.36], [-6.23, 5.22, 47.36], [-0.91, 5.22, 46.47], [-5.89, 0.62, 46.07], [-3.03, 0.61, 46.06], [-4.46, 2.15, 44.84], [-0.92, 0.61, 44.8], [-6.58, 5.21, 43.58], [-2.34, 5.22, 43.58], [-4.46, 0.62, 43.17], [-2.69, 0.61, 42.29], [-6.23, 0.61, 42.29], [-0.91, 0.61, 41.4], [-5.89, 2.15, 40.99], [-3.03, 2.14, 40.99], [-4.46, 0.61, 39.76], [-0.91, 5.22, 39.7], [-6.56, 0.61, 38.52], [-2.37, 0.61, 38.53], [-4.46, 2.15, 38.08], [-2.72, 5.21, 37.21], [-6.2, 5.22, 37.21], [-0.91, 5.22, 36.39], [-5.94, 0.61, 35.92], [-3.05, 0.61, 35.95], [-1.02, 0.61, 34.93]], "relaxed_positions_A": [[-1.78, 1.02, 7.46], [-3.55, 2.05, 9.25], [-1.78, 1.02, 11.04], [-3.55, 2.05, 14.52], [-1.77, 1.02, 16.32], [-3.55, 2.05, 18.11], [-1.77, 1.02, 21.64], [-3.55, 2.05, 23.44], [-1.77, 1.02, 25.23], [-3.56, 2.05, 28.68], [-1.82, 1.07, 30.49], [-3.55, 2.05, 32.35], [-3.55, 4.09, 7.46], [-5.33, 5.12, 9.25], [-3.55, 4.09, 11.04], [-5.32, 5.12, 14.52], [-3.55, 4.09, 16.32], [-5.32, 5.12, 18.11], [-3.55, 4.09, 21.64], [-5.32, 5.12, 23.44], [-3.55, 4.09, 25.23], [-5.32, 5.13, 28.67], [-3.62, 4.06, 30.51], [-5.33, 5.12, 32.36], [-5.32, 1.02, 7.46], [-0.01, 2.05, 9.25], [-5.32, 1.02, 11.04], [0.0, 2.05, 14.52], [-5.32, 1.02, 16.32], [0.0, 2.05, 18.11], [-5.32, 1.02, 21.64], [0.0, 2.05, 23.44], [-5.32, 1.02, 25.23], [-7.07, 2.05, 28.73], [-5.26, 0.99, 30.51], [-7.07, 2.05, 32.21], [-0.0, 4.09, 7.46], [-1.78, 5.12, 9.25], [-0.01, 4.09, 11.04], [-1.77, 5.12, 14.52], [0.0, 4.09, 16.32], [-1.77, 5.12, 18.11], [0.0, 4.09, 21.64], [-1.77, 5.12, 23.44], [0.0, 4.09, 25.23], [-1.8, 5.12, 28.73], [-7.05, 4.14, 30.49], [-1.81, 5.12, 32.21], [-4.46, 3.68, 59.75], [-6.54, 3.68, 58.81], [-2.38, 3.68, 58.81], [-4.46, 2.14, 58.34], [-2.65, 2.14, 57.52], [-6.27, 2.14, 57.52], [-0.91, 2.14, 56.64], [-5.92, 3.68, 56.21], [-3.0, 3.68, 56.21], [-4.46, 5.22, 55.02], [-0.91, 3.68, 54.96], [-6.58, 2.14, 53.73], [-2.34, 2.15, 53.74], [-4.46, 3.68, 53.33], [-2.68, 3.68, 52.44], [-6.23, 3.68, 52.44], [-0.91, 3.68, 51.55], [-5.89, 2.15, 51.15], [-3.03, 2.14, 51.15], [-4.46, 3.68, 49.93], [-0.91, 2.14, 49.88], [-6.58, 3.67, 48.66], [-2.34, 3.68, 48.66], [-4.46, 2.15, 48.26], [-2.68, 2.14, 47.37], [-6.23, 2.14, 47.37], [-0.91, 2.14, 46.48], [-5.89, 3.68, 46.08], [-3.03, 3.67, 46.07], [-4.46, 5.22, 44.85], [-0.91, 3.68, 44.81], [-6.58, 2.14, 43.59], [-2.34, 2.15, 43.59], [-4.46, 3.68, 43.18], [-2.68, 3.68, 42.3], [-6.23, 3.68, 42.3], [-0.91, 3.68, 41.41], [-5.89, 5.22, 41.0], [-3.03, 5.21, 41.0], [-4.46, 3.68, 39.79], [-0.91, 2.14, 39.72], [-6.56, 3.68, 38.54], [-2.35, 3.68, 38.54], [-4.46, 5.21, 38.11], [-2.72, 2.14, 37.24], [-6.2, 2.14, 37.23], [-0.92, 2.14, 36.42], [-5.89, 3.68, 35.97], [-2.99, 3.68, 35.96], [-0.85, 3.67, 34.97], [-4.46, 0.61, 59.75], [-6.54, 0.61, 58.81], [-2.38, 0.61, 58.81], [-4.46, 5.21, 58.34], [-2.65, 5.21, 57.52], [-6.27, 5.21, 57.52], [-0.91, 5.21, 56.64], [-5.92, 0.61, 56.21], [-3.0, 0.61, 56.21], [-4.46, 2.15, 55.02], [-0.91, 0.61, 54.96], [-6.58, 5.21, 53.73], [-2.34, 5.22, 53.74], [-4.46, 0.61, 53.33], [-2.68, 0.61, 52.44], [-6.23, 0.61, 52.44], [-0.91, 0.61, 51.55], [-5.89, 5.22, 51.15], [-3.03, 5.21, 51.15], [-4.46, 0.61, 49.93], [-0.91, 5.21, 49.88], [-6.58, 0.6, 48.66], [-2.34, 0.61, 48.66], [-4.46, 5.22, 48.26], [-2.68, 5.21, 47.37], [-6.23, 5.21, 47.37], [-0.91, 5.21, 46.48], [-5.89, 0.61, 46.08], [-3.03, 0.6, 46.07], [-4.46, 2.15, 44.85], [-0.91, 0.61, 44.81], [-6.58, 5.21, 43.59], [-2.34, 5.22, 43.59], [-4.46, 0.61, 43.18], [-2.68, 0.61, 42.3], [-6.23, 0.61, 42.3], [-0.91, 0.61, 41.41], [-5.89, 2.15, 41.0], [-3.03, 2.14, 41.0], [-4.46, 0.61, 39.79], [-0.91, 5.21, 39.72], [-6.56, 0.61, 38.54], [-2.36, 0.61, 38.54], [-4.46, 2.14, 38.11], [-2.72, 5.21, 37.23], [-6.19, 5.21, 37.24], [-0.91, 5.21, 36.42], [-5.93, 0.61, 35.96], [-3.02, 0.61, 35.97], [-0.97, 0.6, 34.97]], "largest_force_eV_per_A": 0.023}, "notes_on_the_results": {"warnings": ["Alone, the slab of CaPtO₃ has states deep in its gap, as a face that isn't fully reconstructed does. Its bare levels, the dipole and the work may therefore be far from a real surface's, and so may the line-up where the crystals hardly bond.", "The joined cell has next to no gap in r²SCAN, so the offsets depend on how the states there are filled."]}, "run_times": ["structure search with the learned potential PET-MAD and D3 (148 atoms): 377 s on 16 vCPUs (AMD EPYC).", "r²SCAN+rVV10 potentials and edges of a bulk crystal in our DFT code, 2 runs (6 to 10 atoms): 4 to 5 s each on 16 vCPUs (AMD EPYC).", "HSE06 band edges of a bulk crystal in our DFT code, 2 runs (6 to 10 atoms): 6 to 31 s each on 16 vCPUs (AMD EPYC, Intel Xeon).", "r²SCAN+rVV10 relaxation of a slab in our DFT code, 5 runs (48 to 148 atoms): 74 to 2,585 s each on 16 vCPUs (AMD EPYC, Intel Xeon).", "r²SCAN+rVV10 single point of a slab in our DFT code, 5 runs (48 to 148 atoms): 59 to 803 s each on 16 vCPUs (AMD EPYC, Intel Xeon).", "r²SCAN+rVV10 relaxation of a slab in our DFT code, 2 runs (100 atoms): 441 to 806 s each on 16 vCPUs (AMD EPYC).", "r²SCAN+rVV10 single point of a slab in our DFT code, 2 runs (100 atoms): 257 to 1,367 s each on 16 vCPUs (AMD EPYC)."]}